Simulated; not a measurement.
{"material": "P-6m2 WN(10-10) on Fm-3m BaS(100)", "family": "metals on semiconductors and insulators", "design": {"substrate": "BaS", "film": "WN", "fit": 1}, "method": "One abrupt interface between two stoichiometric slabs in vacuum, at 0 K, with the film strained to the substrate. Indices are on the axes of each space group's standard setting. Each crystal was relaxed beforehand in r²SCAN+rVV10 in VASP. The learned potential PET-MAD ranked its faces and endings, and with D3 chose the arrangement, and but for magnetic metals and some other magnets set the film's thinning and inner displacements and each slab's far face, which DFT holds as they are. r²SCAN+rVV10 in our DFT code (PAW, 480 eV, dipole correction) relaxed up to 6 Å on each side of the interface, and the same atoms of each slab alone, for up to three pairs of endings. The values are those of the pair with the highest work of separation less the cost of its two cuts, which is the potential's less what the bare slabs gain in DFT. Band edges are those of the unstrained bulk crystals in HSE06, plus any spin–orbit shift from r²SCAN in VASP, lined up by the atoms' potentials in each slab's middle, and followed to the interface along any field there.", "check_against_measurements": {"summary": "The barriers were compared with published measurements on 249 pairs, whatever face was measured and with a pair's two barriers related by its measured gap, and were 0.45 eV off for electrons and 0.53 for holes (root mean square), with the largest misses on wide gaps. Their differences between two substrates under one metal beat predicting none, though for electrons only narrowly without the gaps of over 5 eV, but those between two metals on one substrate didn't: they were 0.44 eV off against 0.38, though 70% of those measured at 0.2 eV or more had the right sign. The works were compared with those of 62 pairs, mostly from liquid drops on ceramics or glass and then raised by 28% (the median by which the solid metals' calculated surface energies exceed their liquids' measured surface tensions), and were 0.76 J/m² too high on average, most of all on nitrides, SiC and diamond, and their differences were worse than predicting none (1.04 against 0.54 J/m²). The dipole is unchecked. Where two metals' barriers were calculated to differ by 0.65 eV or more, the measured difference was typically a third of that, so a ranking of metals is the calculation's, and may not hold in real contacts. The 25 electron barriers that were calculated at 0.6 eV or less, with 1.5 eV or more for holes, were 0.5 eV too low on average. About a fifth of the library was added after this comparison: most of its magnets, ordered alloys and semimetals, every crystal of over 24 atoms, and those with Pr, Nd or a noble gas. Eleven electron barriers with those metals, seven of them Cr's, were then 0.77 eV off, or 0.43 without Cr on BN, which was 2.2 eV too low. Three more were stopped unfinished.", "properties": {"electron barrier": {"bar": "missed, with an error in a change of substrate of 0.63 eV, against a bar of 0.40 and 1.31 for predicting no change", "least_change_taken_as_resolved": "0.65 eV"}, "hole barrier": {"bar": "missed, with an error in a change of substrate of 0.80 eV, against a bar of 0.40 and 1.71 for predicting no change", "least_change_taken_as_resolved": "0.8 eV"}}, "failed": {"a barrier's change between two metals on one substrate": "an error of 0.44 eV, against a bar of 0.40 and 0.38 for predicting no change", "work of separation": "an error in a change of 1.04 J/m², against a bar of 0.45 and 0.54 for predicting no change"}}, "known_limit": "Against measurements of liquid metals on crystals with a gap, this method's works of separation did worse than predicting no change. They are those of ideal, clean faces, and can be many times the measured ones, above all on diamond, SiC and nitrides. Our DFT code often warns that a k-mesh, which is shifted off Γ, lacks the crystal's symmetry. For 107 bulk crystals with that warning, the HSE06 gaps were within 0.1 eV of VASP's. Its effect on the slabs is untested.", "warnings": ["Nothing tests how far the two crystals would react in time, or whether this interface could be grown. Other faces, endings or oxygen contents can give very different values."], "substrate": {"formula": "BaS", "space_group": "Fm-3m", "lattice_lengths_A": [6.388, 6.388, 6.388], "face": "(100)", "cells_in_the_ending": 1, "outer_planes_before_relaxing": "BaS, BaS at 3.2 Å", "on_the_relaxed_bare_face": "each element's outermost atom lies at a depth of 0.0 Å for Ba and 0.0 Å for S", "hse06_gap_eV": 3.07, "r2scan_rvv10_gap_without_spin_orbit_coupling_eV": 2.5, "spin_orbit_coupling_included": true, "bare_ionisation_energy_eV": 4.92, "bare_electron_affinity_eV": 1.86}, "film": {"formula": "WN", "space_group": "P-6m2", "lattice_lengths_A": [2.845, 2.845, 2.888], "face": "(10-10)", "cells_in_the_ending": 1, "outer_planes_before_relaxing": "N, W at 0.8 Å, N at 2.5 Å", "on_the_relaxed_bare_face": "each element's outermost atom lies at a depth of 0.0 Å for N and 0.7 Å for W", "note": "The lattice lengths are the unstrained crystal's, and the bare levels the strained film's.", "bare_work_function_eV": 5.04}, "fit": "5 cells of WN(10-10) on 2 of BaS(100), with [1-21-6] along [001], in 40.8 Å² and 74 atoms; the film is strained by +0.4% and −1.1% in the plane and +0.5% along its normal", "values": {"electron_barrier_eV": 1.3, "hole_barrier_eV": 1.76, "work_of_separation_J_per_m2": 0.81, "shortest_distance_across_A": 2.4, "interface_dipole_eV": 1.88}, "standard_errors": {}, "definitions": {"electron_barrier_eV": "The substrate's conduction edge less the Fermi level.", "hole_barrier_eV": "The Fermi level less the substrate's valence edge.", "work_of_separation_J_per_m2": "The energy to part the interface into two relaxed slabs, with the film still strained.", "shortest_distance_across_A": "The shortest distance between an atom of the substrate and one of the film.", "interface_dipole_eV": "How far joining raises the film's levels against the substrate's, from where a common vacuum level puts them."}, "search": ["the learned potential PET-MAD, with D3's dispersion, relaxed 32 placings, and has a work of separation of 0.59 J/m² for this one", "BaS ends, before relaxing and in one cell of its face, in BaS, BaS at 3.2 Å", "WN ends, before relaxing and in one cell of its face, in N, W at 0.8 Å, N at 2.5 Å"], "other_endings": [], "bonding": "shortest distance across 2.40 Å (W–S, the film's atom first); contacts within 1.17 times their covalent radii and 0.7 Å of both atoms' shortest: W–S 2.5 per nm² at 2.40 Å, N–Ba 9.8 per nm² at 2.96–2.97 Å", "structure": {"cell_A": [[4.517, 4.517, 0.0], [-4.517, 4.517, 0.0], [0.0, 0.0, 43.2]], "symbols": "Ba S Ba S Ba S Ba S Ba S Ba S Ba S Ba S Ba S Ba S Ba S Ba S W N W N W N W N W N W N W N W N W N W N W N W N W N W N W N W N W N W N W N W N W N W N W N W N W N", "substrate_atoms": 24, "positions_from_the_learned_potential_A": [[-2.26, 6.78, 6.91], [-4.51, 4.52, 6.91], [0.0, 0.0, 10.05], [2.26, 2.26, 10.04], [2.26, 2.26, 13.26], [0.0, 0.0, 13.26], [0.0, 0.0, 16.45], [2.26, 2.26, 16.45], [2.26, 2.26, 19.66], [4.51, 4.52, 19.62], [4.51, 4.51, 22.94], [2.25, 2.26, 22.66], [-2.26, 2.26, 6.91], [0.0, 4.52, 6.91], [0.0, 4.52, 10.05], [-2.26, 2.26, 10.04], [2.26, 6.78, 13.26], [0.0, 4.52, 13.26], [0.0, 4.52, 16.45], [2.26, 6.78, 16.45], [2.26, 6.77, 19.71], [-0.0, 4.52, 19.62], [-0.01, 4.51, 22.95], [2.25, 6.78, 22.81], [2.24, 6.78, 36.29], [0.43, 5.88, 35.57], [0.88, 7.24, 33.92], [-0.93, 6.33, 33.07], [2.23, 6.78, 31.43], [0.43, 5.88, 30.6], [0.89, 7.24, 28.94], [-0.92, 6.33, 28.18], [2.25, 6.78, 26.46], [0.42, 5.85, 25.8], [1.33, 4.07, 36.29], [-0.48, 3.17, 35.57], [-0.02, 4.53, 33.92], [-1.83, 3.62, 33.07], [1.33, 4.07, 31.43], [-0.48, 3.17, 30.6], [-0.02, 4.53, 28.96], [-1.83, 3.62, 28.15], [1.36, 4.07, 26.53], [-0.45, 3.18, 25.8], [0.43, 1.36, 36.29], [3.14, 4.98, 35.57], [-0.93, 1.82, 33.92], [1.78, 5.43, 33.07], [0.43, 1.36, 31.43], [3.14, 4.97, 30.6], [-0.93, 1.82, 28.94], [1.79, 5.44, 28.15], [0.45, 1.37, 26.53], [3.17, 4.96, 25.8], [-0.47, 7.68, 36.29], [2.24, 2.27, 35.57], [2.69, 3.62, 33.92], [0.88, 2.72, 33.07], [-0.48, 7.68, 31.43], [2.23, 2.26, 30.6], [2.69, 3.63, 28.96], [0.88, 2.73, 28.18], [-0.47, 7.68, 26.53], [2.24, 2.26, 25.86], [-1.38, 4.97, 36.29], [-3.19, 4.07, 35.57], [-2.73, 5.43, 33.92], [4.49, 4.53, 33.07], [-1.38, 4.97, 31.43], [-3.19, 4.07, 30.6], [-2.73, 5.43, 28.96], [4.5, 4.53, 28.17], [-1.38, 4.98, 26.53], [-3.2, 4.08, 25.8]], "relaxed_positions_A": [[-2.26, 6.78, 6.91], [-4.51, 4.52, 6.91], [0.0, 0.0, 10.05], [2.26, 2.26, 10.04], [2.26, 2.26, 13.26], [0.0, 0.0, 13.26], [0.0, 0.0, 16.45], [2.26, 2.26, 16.45], [2.25, 2.26, 19.64], [4.51, 4.52, 19.68], [4.51, 4.52, 22.96], [2.25, 2.26, 22.61], [-2.26, 2.26, 6.91], [0.0, 4.52, 6.91], [0.0, 4.52, 10.05], [-2.26, 2.26, 10.04], [2.26, 6.78, 13.26], [0.0, 4.52, 13.26], [0.0, 4.52, 16.45], [2.26, 6.78, 16.45], [2.25, 6.78, 19.65], [-0.0, 4.52, 19.68], [-0.01, 4.52, 22.98], [2.25, 6.78, 23.11], [2.25, 6.78, 36.21], [0.44, 5.88, 35.49], [0.89, 7.23, 33.83], [-0.91, 6.33, 32.99], [2.25, 6.78, 31.35], [0.44, 5.88, 30.52], [0.91, 7.23, 28.87], [-0.89, 6.34, 28.1], [2.25, 6.78, 25.51], [0.37, 5.82, 25.61], [1.34, 4.07, 36.21], [-0.46, 3.17, 35.49], [-0.01, 4.52, 33.83], [-1.82, 3.62, 32.99], [1.34, 4.07, 31.35], [-0.46, 3.17, 30.52], [-0.01, 4.52, 28.9], [-1.81, 3.67, 28.11], [1.34, 4.09, 26.43], [-0.4, 3.22, 25.61], [0.44, 1.36, 36.21], [3.15, 4.97, 35.49], [-0.92, 1.81, 33.83], [1.8, 5.43, 32.99], [0.44, 1.36, 31.35], [3.15, 4.97, 30.52], [-0.93, 1.81, 28.87], [1.79, 5.37, 28.11], [0.46, 1.35, 26.41], [3.17, 4.87, 25.59], [-0.46, 7.68, 36.21], [2.25, 2.26, 35.49], [2.7, 3.62, 33.83], [0.89, 2.72, 32.99], [-0.46, 7.68, 31.35], [2.25, 2.26, 30.52], [2.68, 3.62, 28.88], [0.86, 2.71, 28.1], [-0.49, 7.69, 26.41], [2.25, 2.26, 25.77], [-1.37, 4.97, 36.21], [-3.17, 4.07, 35.49], [-2.72, 5.43, 33.83], [4.51, 4.52, 32.99], [-1.37, 4.97, 31.35], [-3.17, 4.07, 30.52], [-2.71, 5.42, 28.88], [4.5, 4.52, 28.06], [-1.37, 4.96, 26.43], [-3.2, 4.17, 25.59]], "largest_force_eV_per_A": 0.048}, "run_times": ["structure search with the learned potential PET-MAD and D3 (74 atoms): 86 s on 16 vCPUs (Intel Xeon).", "r²SCAN+rVV10 potentials and edges of a bulk crystal in our DFT code (2 atoms): 5 s on 16 vCPUs (AMD EPYC).", "HSE06 band edges of a bulk crystal in our DFT code (2 atoms): 8 s on 16 vCPUs (AMD EPYC).", "r²SCAN+rVV10 relaxation of a slab in our DFT code, 3 runs (24 to 74 atoms): 20 to 428 s each on 16 vCPUs (AMD EPYC, Intel Xeon).", "r²SCAN+rVV10 single point of a slab in our DFT code, 3 runs (24 to 74 atoms): 40 to 111 s each on 16 vCPUs (AMD EPYC)."]}